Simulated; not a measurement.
{"formula": "CuZnAl4", "space_group": "I4_1/amd", "property": "Bader charges", "method": {"name": "r²SCAN, with Bader's analysis of the density", "program": "our DFT code", "known_error": "In our tests on over 100 crystals, our DFT code's and VASP's mean charges of an element differed by 0.01 e in the median, and by about 0.3 e at most, in perchlorates, where our DFT code's match a calculation with all the electrons."}, "notes": ["A Bader charge is not an oxidation state: in a salt it's usually smaller, and in an alloy it also counts how the atoms share the space.", "Our own script averages the atoms' charges, and gives any maximum of the density on a bond between two like atoms of a non-metal or metalloid to those atoms.", "Electrons between the atoms, as in an electride, count as an atom's unless the density has a maximum there."], "values": {"mean_charges_e": {"Cu": -3.16, "Zn": -2.62, "Al": 1.44}, "mean_basin_volumes_Å3": {"Cu": 29.0, "Zn": 28.5, "Al": 10.2}}, "structure": {"origin_choice": 2, "cell": {"a": 5.828, "c": 11.593}, "sites": [["Cu", "4a", 0, 0.75, 0.125], ["Zn", "4b", 0, 0.25, 0.375], ["Al", "16f", 0.2403, 0, 0]], "relaxed_in": "r²SCAN", "starting_structure": "a guess, made by putting other elements into another crystal's structure, and relaxing or resizing it with learned potentials"}, "ground_state": {"method": "r²SCAN", "program": "our DFT code", "energy_above_hull_meV_per_atom": 5, "magnetic_order": "none"}, "run_times": {"this_property": ["Our DFT code, r²SCAN single point with Bader charges (12 atoms, 432 k-points): 29 s on 4 vCPUs (AMD EPYC)."]}}